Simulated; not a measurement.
{"formula": "YAtCl2", "space_group": "C2/m", "property": "Bader charges", "method": {"name": "r²SCAN+rVV10, with Bader's analysis of the density", "program": "our DFT code", "known_error": "In our tests on over 100 crystals, our DFT code's and VASP's mean charges of an element differed by 0.01 e in the median, and by about 0.3 e at most, in perchlorates, where our DFT code's match a calculation with all the electrons."}, "notes": ["A Bader charge is not an oxidation state: in a salt it's usually smaller, and in an alloy it also counts how the atoms share the space.", "Our own script averages the atoms' charges, and gives any maximum of the density on a bond between two like atoms of a non-metal or metalloid to those atoms.", "The values leave out spin–orbit coupling.", "The remaining notes are on the crystal's structure and ground state.", "Nearly all the compounds of At from which the hull is built are copies of like elements' compounds, so a missing competing phase is likelier than usual.", "Spin–orbit coupling, left out unless a result names it, is strong in At. In our r²SCAN tests it raised four astatides' formation energies by 0.2 eV per At atom, lowered KAtF₄'s by as much, and narrowed the astatides' gaps by up to 0.9 eV.", "The gap of a halide in r²SCAN+rVV10 is typically 25 to 35% too narrow, by our tests.", "With spin–orbit coupling a gap in r²SCAN+rVV10 is usually too narrow, so it needn't be nearer the real one than the gap without."], "values": {"mean_charges_e": {"Y": 2.09, "At": -0.6, "Cl": -0.74}, "mean_basin_volumes_Å3": {"Y": 14.8, "At": 56.1, "Cl": 34.1}}, "structure": {"cell": {"a": 6.725, "b": 13.084, "c": 6.483, "beta": 99.42}, "sites": [["Y", "4g", 0, 0.1689, 0], ["At", "4i", 0.2277, 0, 0.2833], ["Cl", "8j", 0.2157, 0.3091, 0.2328]], "relaxed_in": "r²SCAN+rVV10", "starting_structure": "a guess, made by putting other elements into another crystal's structure, with its cell estimated from like compounds, by learned potentials and a fit to DFT's volumes"}, "ground_state": {"method": "r²SCAN+rVV10", "program": "our DFT code", "energy_above_hull_meV_per_atom": 25, "magnetic_order": "none"}, "run_times": {"this_property": ["Our DFT code, r²SCAN+rVV10 single point with Bader charges (8 atoms, 135 k-points): 37 s on 4 vCPUs (Intel Xeon)."]}}